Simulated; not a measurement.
{"formula": "LaPd9Cu3", "space_group": "C2/m", "property": "orbital make-up of the electronic states", "method": {"name": "r²SCAN, with Löwdin's projections of the states", "program": "our DFT code", "known_error": "In our tests on 61 crystals, our DFT code and VASP agreed within 0.05 eV on a centre and 1 point on a share nine times in ten, but another choice of orbitals often changes a share by 10 to 60% of itself, and typically moves a centre by 0.1 eV, or by 0.3 for an early metal's d and 0.7 for a metal's p."}, "notes": ["Our DFT code projects the states on free atoms' orbitals, made orthogonal by Löwdin's method, and our own script averages over energy, so counts and shares are approximate.", "A shell's centre is the mean energy of the middle 80% of its filled states, over all its element's atoms, and its marks are the means around their 10% and 90% points. Its count includes its share of the bonds, so a formally empty shell has one too.", "Energies are from the Fermi level, and states are counted down to −12 eV, or −17 for La 5d. A shell may have gaps between its marks, so its centre is a mean and needn't be a level. Weight in a distant band can pull a mark far out, and the centre too.", "Densities of states are of both spins, and are converged to about 5%, except beside narrow peaks and in dips. Those at the Fermi level are averaged over about 0.1 eV, so beside a steep edge they take in its tail.", "The rest of the states lies in shells that aren't named, such as most elements' outer s, or in no orbital, as between the atoms. Most metals' empty p shells aren't projected on, so their neighbours' counts and shares take in part of that weight.", "The d shell of La is wide enough to take in part of the neighbours' states, so its weight in the filled states and at the Fermi level can be too high.", "The f shell of La is empty in the free atom, so its count is mixed in from other states, and its weight in the filled states and at the Fermi level depends much on the projection."], "values": {"filled_shells": {"La 5d": {"electrons_per_atom": 1.9, "centre_eV": -2.82, "lower_mark_eV": -4.8, "upper_mark_eV": -0.8}, "La 4f": {"electrons_per_atom": 0.2, "centre_eV": -1.95, "lower_mark_eV": -3.9, "upper_mark_eV": -0.6}, "Pd 4d": {"electrons_per_atom": 9.4, "centre_eV": -2.4, "lower_mark_eV": -4.3, "upper_mark_eV": -0.5}, "Cu 3d": {"electrons_per_atom": 9.7, "centre_eV": -2.26, "lower_mark_eV": -3.8, "upper_mark_eV": -0.8}}, "states_at_the_fermi_level_per_eV_per_atom": 0.7, "mean_states_per_eV_per_atom_in_ranges_from_the_fermi_level": {"−1.5 to 0 eV": 1.89, "−0.3 to 0 eV": 1.31, "0 to 0.3 eV": 0.4, "0 to 1.5 eV": 0.32}, "shares_at_the_fermi_level_percent": {"Pd 4d": 75, "Cu 3d": 7, "La 5d": 3, "the rest": 14}, "states_at_the_fermi_level_per_eV_per_atom_of_its_element": {"La 5d": 0.26, "La 4f": 0.016, "Pd 4d": 0.76, "Cu 3d": 0.23}}, "structure": {"cell": {"a": 5.037, "b": 12.738, "c": 6.735, "beta": 110.37}, "sites": [["La", "2a", 0, 0, 0], ["Pd", "2c", 0, 0, 0.5], ["Pd", "8j", 0.1012, 0.3882, 0.2177], ["Pd", "8j", 0.1642, 0.1779, 0.3441], ["Cu", "2d", 0, 0.5, 0.5], ["Cu", "4e", 0.25, 0.25, 0]], "relaxed_in": "r²SCAN", "starting_structure": "a guess, made by putting other elements into another crystal's structure, and relaxing or resizing it with learned potentials"}, "ground_state": {"method": "r²SCAN", "program": "our DFT code", "energy_above_hull_meV_per_atom": 9, "magnetic_order": "none"}, "notes_on_the_results": {"notes": ["Within 1.5 eV of the Fermi level the density of states, per eV and atom and averaged over about 0.1 eV, is highest (2.34) at −0.90 eV. Within 1.5 eV of the Fermi level it is lowest (0.27) at +0.45 eV."]}, "run_times": {"this_property": ["Our DFT code, r²SCAN single point with density of states (13 atoms, 384 k-points, 2,475-point k-mesh for the density of states): 1.7 min on 16 vCPUs (AMD EPYC)."]}}